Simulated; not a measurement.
{"film": "amorphous In–Ga oxide (In:Ga = 2:1)", "defect": "an oxygen vacancy", "series": "Oxygen vacancies in amorphous In–Ga oxide (In:Ga = 2:1), from site to site", "method": "Plane-wave PAW DFT in our DFT code, at the one k-point (¼, ¼, ¼) and at the film's own fixed lattice. r²SCAN found the structures, with the middle of a smooth cutoff at 330 eV in the searches and then at 540 eV. HSE06, DD-PBE0 and HISS are single points at those structures, at 510 eV. DD-PBE0 has 1/ε∞ = 0.259 of exact exchange, by the film's calculated ε∞, and HISS is a double range-separated hybrid. An even number of electrons was relaxed without spin, and then tested for a lower magnetic state in r²SCAN, but in the hybrids only at saddles with a narrow gap. \"HSE06, relaxed\" is no single point, but has each structure converged again in HSE06. At each charge DFT relaxed starting structures about the site, and for a full shell that stayed there a learned potential proposed more. The lowest form at the site was taken, which needn't be the lowest in the cell. Where hops were searched, it then settled, step by step, into any lower minimum that it reaches with its electrons kept, either over less than 0.2 eV or, if that minimum is no hop away, by a way no higher than its lowest hop. Values are for the settled form unless they say otherwise. A vacancy lies at that O site of the perfect film which is left over when all O are matched to those by the least movement, so it can move while trapped electrons stay on some of the same metals. An ionised one often settles at another site, and its main level then includes that move. Annealing, which wasn't done, would let an ionised one find lower sites and the glass close up further about it, and so raise its levels. A hop moves an O or H by over 1.5 Å to another site, or changes what an H is bonded to. It keeps any trapped electrons at every minimum and saddle on its way, and in r²SCAN has a barrier back of at least 0.15 eV. Its barrier is r²SCAN's highest saddle over the start, with no zero-point energy or correction for images. Where it has several, those within 0.1 eV of that one were tested too, and some lower ones, as where its prefactor is large. Its rate adds the waiting time over any of them that lengthens the wait by a quarter or more in some method. An untested one may still be the slowest. A rate is along that one way, and counts no time in any minimum but the start. A hop's end may fall further. A single hop may be undone, so these aren't the activation energies of diffusion. Climbing-image nudged elastic bands (NEBs) ran towards the likeliest neighbouring minima. A saddle was sought at each hump, and any that converged was relaxed down both sides, until saddles, or NEBs with no hump, joined the two ends, or a few rounds had run. The lowest hops found are given, with each sort of end in turn. Rates are from harmonic transition-state theory with quantum modes and no thermal expansion, times Skodje and Truhlar's tunnelling factor for a parabolic barrier. A prefactor is one saddle's rate divided by exp(−barrier/kT), so it includes the zero-point energy, which the barrier leaves out. Every method's rate has r²SCAN's prefactor, in which any other mode within 15 cm⁻¹ of zero counts as 15. The modes are the whole cell's, at the lower cutoff. Structures and charges are r²SCAN's. In, Ga and Zn count as bonded to O within 2.65, 2.35 and 2.5 Å, and to H within 2.45, 2.2 and 2.25. A bond to O is broken or made if it passes that by 0.15 Å on both sides. Coordinates are in Å from the O, the vacant site, the H or the middle of two H.", "film's_making": "The film is modelled by 8 cubic, periodic and stoichiometric cells of 180 atoms, with no surface and no hydrogen of their own. A learned potential cooled each from a melt, at 10 K/ps from 1,900 to 700 K, at no pressure. r²SCAN relaxed the cells to zero pressure, though a cube keeps a shear stress of about 1 GPa, and aged them: it put a vacancy (neutral, and +2) or a proton at each O, or a hydride beside each metal atom, relaxed, undid that and relaxed again, and kept any form that was over 0.04 eV lower with no O–O or metal–metal bond. A wider search can still find lower ones. A sputtered or ALD film isn't made so, and its structure may differ.", "known_errors": "At 34 sites r²SCAN's search was repeated with twice the effort and another seed. Of their 50 lowest barriers, 37 stayed within 0.05 eV. The rest moved by a median of 24%, and three several-fold, mostly as the defect began in another form. At the full cutoff and with opposite finite differences, 12 hops' r²SCAN prefactors moved by 0.08 of a decade (root mean square; 20%), but the harmonic approximation itself wasn't tested. Converged again in cells eight times as large, in r²SCAN at the lower cutoff, 61 barriers moved by 0.10 eV (root mean square; 12% of their mean), and most where the defect rearranges the film widely. Nine more had saddles whose filled level lay over r²SCAN's conduction edge or within 0.3 eV of it, and at least four of those ionised. Even with their electrons kept at the defect, the nine fell by 25% on average (17% in HSE06 at those structures), and two by over 75%. At the same structures, 31 r²SCAN barriers differed in VASP by 0.05 eV (root mean square; 6%). Against the RPA at the same structures, 36 barriers of defects with H were on average 12% lower in r²SCAN, and 7 to 8% in HSE06 and DD-PBE0, while HISS's scattered by 12%. For 24 of bare vacancies, the root mean square difference was 5% in HSE06 and DD-PBE0, 10% in r²SCAN and 14% in HISS. ", "lab_check": "We found no measured barrier or rate that is known to be this defect's, so these values are unchecked. Models of films' anneals and transistors' drift that were built on like calculations have missed their tests against measurements.", "cell": {"atoms": "In48 Ga24 O108", "side_Å": 13.11, "film's_density_g/cm³": 6.44}, "site": "cell 8, site 146 (In4), an O that was chosen at random, apart from its cell's others", "charges": [{"charge": "+2", "start": {"vacant_O_site_in_the_perfect_film,_which_isn't_the_chosen_one": {"its_metals_(and_how_many_O_each_has)": "Ga at 1.86 Å (4 O), In at 2.03 Å (6 O), In at 2.11 Å (6 O)", "Bader_charge_e": -1.31, "electron's_potential_energy_over_the_mean_at_O_eV": 0.33}}, "search": "20 relaxations at neighbouring places, 35 NEBs and 38 saddles, after pooling with another search in this cell", "hops": [{"hop": "the vacancy moves", "saddles_on_the_way": 8, "at_the_highest": "a rearrangement on the way", "film's_change": {"furthest_move": "O by 1.52 Å", "move_over_0.5_Å": "12 O, 2 In and 1 Ga", "bonds_broken": "9 In–O and 2 Ga–O", "bonds_made": "9 In–O and 3 Ga–O"}, "saddle": {"its_unstable_mode_moves_most": "In", "moving_O's_metals": "In at 2.11 Å (6 O), In at 2.14 Å (6 O), In at 2.25 Å (6 O)", "atoms_within_3.5_Å_of_the_moving_O_xyz": "O 0.00 0.00 0.00; In -0.61 1.70 -1.10; In -0.01 -2.12 0.27; In 1.48 1.04 1.34; O -0.28 0.55 2.51; In -2.32 0.34 1.25; Ga 2.12 -0.21 -1.60; O 0.71 0.63 -2.61; O 1.39 -1.88 -1.55; O 0.77 2.70 0.17; O -1.68 -1.62 1.68; O 2.96 0.60 -0.20; O -3.15 -0.50 -0.51; O -1.00 -2.68 -1.52; O 1.13 -2.24 2.25; O -2.31 2.52 -0.10; In -0.19 -1.46 -3.17", "imaginary_wavenumber_cm⁻¹": 90}, "end": {"metals_about_the_emptied_site": "In3Ga"}, "end_over_the_start_eV": {"r²SCAN": 0.64, "HSE06": 0.89, "DD-PBE0": 0.91, "HISS": 1.2, "HSE06, relaxed": 0.91}, "barrier_eV": {"r²SCAN": 0.82, "HSE06": 0.99, "DD-PBE0": 1.0, "HISS": 1.19, "HSE06, relaxed": 0.98}, "barrier's_range_across_methods": {"eV": 0.37, "percent_of_their_mean": 37}, "zero-point_change_eV": -0.06, "other_saddles_that_slow_it": [{"over_r²SCAN's_highest_eV": {"r²SCAN": -0.04, "HSE06": -0.13, "DD-PBE0": -0.13, "HISS": -0.2}, "imaginary_wavenumber_cm⁻¹": 99, "zero-point_change_eV": -0.04, "prefactor_THz": {"100 °C": 25.0, "250 °C": 23.0, "400 °C": 22.0}}, {"over_r²SCAN's_highest_eV": {"r²SCAN": -0.05, "HSE06": 0.02, "DD-PBE0": 0.03, "HISS": 0.11}, "imaginary_wavenumber_cm⁻¹": 52, "zero-point_change_eV": -0.08, "prefactor_THz": {"100 °C": 270.0, "250 °C": 200.0, "400 °C": 180.0}}, {"over_r²SCAN's_highest_eV": {"r²SCAN": -0.12, "HSE06": -0.02, "DD-PBE0": -0.01, "HISS": 0.13}, "imaginary_wavenumber_cm⁻¹": 73, "zero-point_change_eV": -0.09, "prefactor_THz": {"100 °C": 100.0, "250 °C": 71.0, "400 °C": 61.0}}], "rates": {"100 °C": {"prefactor_THz": 310.0, "log10_of_the_rate_per_second": {"r²SCAN": 2.7, "HSE06": 0.3, "DD-PBE0": 0.2, "HISS": -3.8, "HSE06, relaxed": 0.5}, "range_in_decades": 6.5}, "250 °C": {"prefactor_THz": 270.0, "log10_of_the_rate_per_second": {"r²SCAN": 5.7, "HSE06": 4.1, "DD-PBE0": 3.9, "HISS": 1.1, "HSE06, relaxed": 4.2}, "range_in_decades": 4.6}, "400 °C": {"prefactor_THz": 250.0, "log10_of_the_rate_per_second": {"r²SCAN": 7.4, "HSE06": 6.1, "DD-PBE0": 6.0, "HISS": 3.8, "HSE06, relaxed": 6.2}, "range_in_decades": 3.5}}, "notes": ["Its rates count the other saddles given too, while the barrier and the prefactor beside them are those of r²SCAN's highest alone. A height over it is from single points at both saddles, as the search left them, with spin tested only at a narrow gap. Relaxed HSE06 takes HSE06's."]}, {"hop": "the vacancy moves", "saddles_on_the_way": 5, "at_the_highest": "a rearrangement on the way", "film's_change": {"furthest_move": "O by 1.98 Å", "move_over_0.5_Å": "13 O and 2 Ga", "bonds_broken": "10 In–O and 3 Ga–O", "bonds_made": "9 In–O and 5 Ga–O"}, "saddle": {"its_unstable_mode_moves_most": "O", "moving_O's_metals": "In at 2.17 Å (6 O), In at 2.18 Å (5 O), In at 2.30 Å (7 O), In at 2.63 Å (6 O)", "atoms_within_3.5_Å_of_the_moving_O_xyz": "O 0.00 0.00 0.00; In 2.15 0.09 -0.29; In -2.10 -0.60 -0.06; In -0.14 1.19 1.96; In -0.02 0.84 -2.49; O -2.04 1.45 0.82; O 1.56 1.75 -1.50; O -1.15 -2.54 0.34; O 1.96 1.67 1.28; O 2.03 -1.92 -1.26; O -1.75 1.79 -1.79; O -1.10 -0.62 2.92; In 0.45 -3.10 -0.96; In -0.17 -2.46 2.24; O 3.01 -0.94 1.22; Ga -1.59 3.02 -0.35", "imaginary_wavenumber_cm⁻¹": 76}, "end": {"metals_about_the_emptied_site": "In2Ga"}, "end_over_the_start_eV": {"r²SCAN": 0.64, "HSE06": 0.88, "DD-PBE0": 0.9, "HISS": 1.26, "HSE06, relaxed": 0.89}, "barrier_eV": {"r²SCAN": 0.84, "HSE06": 1.0, "DD-PBE0": 1.02, "HISS": 1.29, "HSE06, relaxed": 1.02}, "barrier's_range_across_methods": {"eV": 0.45, "percent_of_their_mean": 43}, "zero-point_change_eV": -0.05, "rates": {"100 °C": {"prefactor_THz": 7.3, "log10_of_the_rate_per_second": {"r²SCAN": 1.5, "HSE06": -0.7, "DD-PBE0": -0.9, "HISS": -4.5, "HSE06, relaxed": -0.9}, "range_in_decades": 6.0}, "250 °C": {"prefactor_THz": 5.8, "log10_of_the_rate_per_second": {"r²SCAN": 4.7, "HSE06": 3.1, "DD-PBE0": 2.9, "HISS": 0.3, "HSE06, relaxed": 2.9}, "range_in_decades": 4.3}, "400 °C": {"prefactor_THz": 5.3, "log10_of_the_rate_per_second": {"r²SCAN": 6.4, "HSE06": 5.2, "DD-PBE0": 5.1, "HISS": 3.1, "HSE06, relaxed": 5.1}, "range_in_decades": 3.4}}, "notes": ["In HISS there is little or no barrier back, so the end wouldn't last."]}, {"hop": "the vacancy moves", "saddles_on_the_way": 2, "film's_change": {"furthest_move": "O by 2.12 Å", "move_over_0.5_Å": "7 O, 1 Ga and 1 In", "bonds_broken": "6 In–O and 3 Ga–O", "bonds_made": "7 In–O and 4 Ga–O"}, "saddle": {"its_unstable_mode_moves_most": "O", "moving_O's_metals": "In at 2.00 Å (5 O), In at 2.03 Å (6 O)", "atoms_within_3.5_Å_of_the_moving_O_xyz": "O 0.00 0.00 0.00; In -0.82 1.60 -0.87; In -0.60 -1.02 1.66; Ga 1.77 1.33 1.79; O -0.26 -2.82 0.33; O 1.36 -0.34 2.54; O 0.48 2.56 1.29; O 2.11 -1.42 -1.64; Ga 1.21 -2.79 -0.81; O -2.52 1.95 0.48; O 3.02 1.07 0.47; O -2.62 -1.75 0.97; O -1.90 0.92 -2.55; O -2.04 0.36 2.69; O 0.51 1.77 -2.86; Ga -2.04 -2.75 -0.40", "imaginary_wavenumber_cm⁻¹": 81}, "end": {"metals_about_the_emptied_site": "In3Ga"}, "end_over_the_start_eV": {"r²SCAN": 0.69, "HSE06": 0.75, "DD-PBE0": 0.75, "HISS": 0.83, "HSE06, relaxed": 0.77}, "barrier_eV": {"r²SCAN": 1.02, "HSE06": 1.12, "DD-PBE0": 1.13, "HISS": 1.25, "HSE06, relaxed": 1.14}, "barrier's_range_across_methods": {"eV": 0.23, "percent_of_their_mean": 20}, "zero-point_change_eV": -0.05, "rates": {"100 °C": {"prefactor_THz": 290.0, "log10_of_the_rate_per_second": {"r²SCAN": 0.7, "HSE06": -0.7, "DD-PBE0": -0.7, "HISS": -2.4, "HSE06, relaxed": -1.0}, "range_in_decades": 3.1}, "250 °C": {"prefactor_THz": 270.0, "log10_of_the_rate_per_second": {"r²SCAN": 4.6, "HSE06": 3.6, "DD-PBE0": 3.6, "HISS": 2.4, "HSE06, relaxed": 3.4}, "range_in_decades": 2.2}, "400 °C": {"prefactor_THz": 260.0, "log10_of_the_rate_per_second": {"r²SCAN": 6.8, "HSE06": 6.0, "DD-PBE0": 6.0, "HISS": 5.1, "HSE06, relaxed": 5.9}, "range_in_decades": 1.7}}}, {"hop": "the vacancy moves", "saddles_on_the_way": 2, "film's_change": {"furthest_move": "O by 2.18 Å", "move_over_0.5_Å": "12 O, 5 In and 2 Ga", "bonds_broken": "8 In–O and 2 Ga–O", "bonds_made": "8 In–O and 4 Ga–O"}, "saddle": {"its_unstable_mode_moves_most": "O", "moving_O's_metals": "In at 2.02 Å (5 O), In at 2.09 Å (6 O)", "atoms_within_3.5_Å_of_the_moving_O_xyz": "O 0.00 0.00 0.00; In 0.58 -1.05 1.63; In -1.80 0.89 -0.57; O 1.83 0.14 -1.99; O -0.49 0.61 2.80; O -1.26 2.63 0.63; In 1.50 -1.95 -1.73; O -1.90 -0.23 -2.38; O 2.22 -2.16 0.34; In 0.51 2.46 1.86; In 0.55 1.65 -2.86; In 2.95 1.51 -0.71; O -3.21 0.61 1.13", "imaginary_wavenumber_cm⁻¹": 115}, "end": {"metals_about_the_emptied_site": "In4"}, "end_over_the_start_eV": {"r²SCAN": 1.08, "HSE06": 1.4, "DD-PBE0": 1.43, "HISS": 1.86, "HSE06, relaxed": 1.41}, "barrier_eV": {"r²SCAN": 1.55, "HSE06": 1.86, "DD-PBE0": 1.89, "HISS": 2.29, "HSE06, relaxed": 1.87}, "barrier's_range_across_methods": {"eV": 0.74, "percent_of_their_mean": 39}, "zero-point_change_eV": -0.13, "rates": {"100 °C": {"prefactor_THz": 10000.0, "log10_of_the_rate_per_second": {"r²SCAN": -4.9, "HSE06": -9.1, "DD-PBE0": -9.5, "HISS": -15.0, "HSE06, relaxed": -9.3}, "range_in_decades": 10.0}, "250 °C": {"prefactor_THz": 6700.0, "log10_of_the_rate_per_second": {"r²SCAN": 0.9, "HSE06": -2.1, "DD-PBE0": -2.3, "HISS": -6.3, "HSE06, relaxed": -2.2}, "range_in_decades": 7.2}, "400 °C": {"prefactor_THz": 5600.0, "log10_of_the_rate_per_second": {"r²SCAN": 4.1, "HSE06": 1.8, "DD-PBE0": 1.6, "HISS": -1.4, "HSE06, relaxed": 1.7}, "range_in_decades": 5.6}}, "notes": ["Its prefactor is unusually large, as the modes are much softer at the saddle. The harmonic rate may be too high, or another of its saddles may limit it."]}, {"hop": "the vacancy moves", "saddles_on_the_way": 8, "film's_change": {"furthest_move": "O by 3.33 Å", "move_over_0.5_Å": "15 O, 3 In and 2 Ga", "bonds_broken": "11 In–O and 3 Ga–O", "bonds_made": "8 In–O and 6 Ga–O"}, "saddle": {"its_unstable_mode_moves_most": "O", "moving_O's_metals": "Ga at 1.80 Å (5 O), In at 2.15 Å (5 O), In at 2.26 Å (6 O)", "atoms_within_3.5_Å_of_the_moving_O_xyz": "O 0.00 0.00 0.00; Ga -0.53 1.60 0.62; In 1.90 -1.00 0.15; In -0.96 -1.55 1.33; O -0.66 -2.26 -0.70; O -2.23 0.15 1.32; O 0.92 2.60 -0.19; In -1.75 -1.02 -1.89; O 1.63 -0.65 2.15; O 2.14 -1.31 -1.85; O -0.49 1.93 2.47; O 3.31 0.69 -0.49", "imaginary_wavenumber_cm⁻¹": 74}, "end": {"metals_about_the_emptied_site": "In4"}, "end_over_the_start_eV": {"r²SCAN": 1.11, "HSE06": 1.4, "DD-PBE0": 1.42, "HISS": 1.79, "HSE06, relaxed": 1.43}, "barrier_eV": {"r²SCAN": 1.58, "HSE06": 1.81, "DD-PBE0": 1.83, "HISS": 2.12, "HSE06, relaxed": 1.84}, "barrier's_range_across_methods": {"eV": 0.54, "percent_of_their_mean": 30}, "zero-point_change_eV": -0.11, "rates": {"100 °C": {"prefactor_THz": 4800.0, "log10_of_the_rate_per_second": {"r²SCAN": -5.6, "HSE06": -8.7, "DD-PBE0": -9.0, "HISS": -12.9, "HSE06, relaxed": -9.2}, "range_in_decades": 7.3}, "250 °C": {"prefactor_THz": 3500.0, "log10_of_the_rate_per_second": {"r²SCAN": 0.3, "HSE06": -1.8, "DD-PBE0": -2.0, "HISS": -4.9, "HSE06, relaxed": -2.2}, "range_in_decades": 5.2}, "400 °C": {"prefactor_THz": 3100.0, "log10_of_the_rate_per_second": {"r²SCAN": 3.7, "HSE06": 2.0, "DD-PBE0": 1.8, "HISS": -0.4, "HSE06, relaxed": 1.7}, "range_in_decades": 4.1}}, "notes": ["Its prefactor is unusually large, as the modes are much softer at the saddle. The harmonic rate may be too high, or another of its saddles may limit it."]}, {"hop": "the vacancy moves", "saddles_on_the_way": 4, "at_the_highest": "a rearrangement on the way", "film's_change": {"furthest_move": "O by 2.91 Å", "move_over_0.5_Å": "11 O, 4 In and 1 Ga", "bonds_broken": "11 In–O and 2 Ga–O", "bonds_made": "10 In–O and 3 Ga–O"}, "saddle": {"its_unstable_mode_moves_most": "In", "moving_O's_metals": "Ga at 2.02 Å (5 O), In at 2.04 Å (5 O), In at 2.07 Å (5 O)", "atoms_within_3.5_Å_of_the_moving_O_xyz": "O 0.00 0.00 0.00; Ga 1.10 -1.36 -1.01; In 0.88 -0.29 1.82; In -1.93 -0.34 -0.66; O -0.48 -1.13 -2.19; O 2.42 -0.89 0.34; In 0.98 2.46 -0.97; O -0.93 2.28 -1.65; O -1.19 -0.90 2.66; O 1.65 2.50 1.01; O 0.75 -3.11 -0.49; O 2.29 1.31 -1.96; O -3.08 1.17 0.29", "imaginary_wavenumber_cm⁻¹": 36}, "end": {"metals_about_the_emptied_site": "In4"}, "end_over_the_start_eV": {"r²SCAN": 1.19, "HSE06": 1.38, "DD-PBE0": 1.39, "HISS": 1.63, "HSE06, relaxed": 1.37}, "barrier_eV": {"r²SCAN": 1.69, "HSE06": 1.85, "DD-PBE0": 1.87, "HISS": 2.12}, "barrier's_range_across_methods": {"eV": 0.43, "percent_of_their_mean": 23}, "zero-point_change_eV": -0.07, "rates": {"100 °C": {"prefactor_THz": 390.0, "log10_of_the_rate_per_second": {"r²SCAN": -8.2, "HSE06": -10.4, "DD-PBE0": -10.7, "HISS": -14.0}, "range_in_decades": 5.8}, "250 °C": {"prefactor_THz": 330.0, "log10_of_the_rate_per_second": {"r²SCAN": -1.8, "HSE06": -3.3, "DD-PBE0": -3.5, "HISS": -5.9}, "range_in_decades": 4.1}, "400 °C": {"prefactor_THz": 310.0, "log10_of_the_rate_per_second": {"r²SCAN": 1.8, "HSE06": 0.6, "DD-PBE0": 0.5, "HISS": -1.4}, "range_in_decades": 3.2}}, "notes": ["At the saddle, a run in relaxed HSE06 failed."]}]}], "note_on_the_runs": "A run of rough relaxations has up to four, with the time of all and the steps of the longest.", "run_times": ["rough r²SCAN relaxations of a search, in our DFT code, 7 runs (179 atoms): 143 to 651 s each on 8 vCPUs (AMD EPYC, Intel Xeon).", "rough r²SCAN bands, with their saddles and descents, in our DFT code, 35 runs (179 atoms): 83 to 1,630 s each on 8 vCPUs (AMD EPYC, AMD EPYC 9755, Intel Xeon).", "a rough r²SCAN saddle and its descents, in our DFT code, 10 runs (179 atoms): 264 to 765 s each on 4 vCPUs (AMD EPYC, AMD EPYC 9755, Intel Xeon).", "r²SCAN saddle search and single point, in our DFT code, 6 runs (179 atoms): 280 to 604 s each on 8 vCPUs (AMD EPYC, AMD EPYC 9755, Intel Xeon).", "single points in HSE06, DD-PBE0, HISS, with the search for lower states, in our DFT code, 6 runs (179 atoms): 39 to 44 s each on one H100.", "HSE06 saddle search and single point, in our DFT code, 3 runs (179 atoms): 31 to 44 s each on one H100.", "r²SCAN relaxation and single point, in our DFT code, 6 runs (179 atoms): 190 to 497 s each on 8 vCPUs (AMD EPYC, AMD EPYC 9755, Intel Xeon).", "HSE06 relaxation and single point, in our DFT code, 3 runs (179 atoms): 23 to 35 s each on one H100.", "the whole cell's rough r²SCAN force constants, by finite differences, in our DFT code, 4 runs (179 atoms): 15,504 to 34,756 s each on 4 vCPUs (AMD EPYC, Intel Xeon).", "the whole cell's rough r²SCAN force constants, by finite differences, in our DFT code, 9 runs (179 atoms): 192 to 260 s each on one H100.", "single points in HSE06, DD-PBE0, HISS, with the search for lower states, in our DFT code, 6 runs (179 atoms): 896 to 2,449 s each on 16 vCPUs (AMD EPYC, Intel Xeon).", "HSE06 saddle search and single point, in our DFT code, 2 runs (179 atoms): 749 to 1,508 s each on 16 vCPUs (AMD EPYC, Intel Xeon).", "HSE06 relaxation and single point, in our DFT code, 3 runs (179 atoms): 678 to 1,195 s each on 16 vCPUs (Intel Xeon).", "single points in r²SCAN, HSE06, DD-PBE0, HISS, with the search for lower states, in our DFT code, 9 runs (179 atoms): 42 to 78 s each on one H100."]}